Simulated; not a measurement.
{"material": "I-4 ZnIn₂Te₄(100) on F-43m TiPtSn(100)", "family": "junctions of semiconductors and insulators", "design": {"substrate": "TiPtSn", "film": "ZnIn2Te4", "fit": 1}, "method": "One abrupt interface between two stoichiometric slabs in vacuum, at 0 K, with the film strained to the substrate. Indices are on the axes of each space group's standard setting. Each crystal was relaxed beforehand in r²SCAN+rVV10 in VASP. The learned potential PET-MAD ranked its faces and endings, and with D3 chose the arrangement, and but for magnetic metals and some other magnets set the film's thinning and inner displacements and each slab's far face, which DFT holds as they are. r²SCAN+rVV10 in our DFT code (PAW, 480 eV, dipole correction) relaxed up to 6 Å on each side of the interface, and the same atoms of each slab alone, for up to three pairs of endings. The values are those of the pair with the highest work of separation less the cost of its two cuts, which is the potential's less what the bare slabs gain in DFT. Band edges are those of the unstrained bulk crystals in HSE06, plus any spin–orbit shift from r²SCAN in VASP, lined up by the atoms' potentials in each slab's middle, and followed to the interface along any field there.", "check_against_measurements": {"summary": "The valence offsets were compared with published measurements on 103 pairs, whatever face was measured, and the conduction offsets on 40, many of them derived from measured gaps. They were 0.91 and 0.93 eV off (root mean square). Half of the valence offsets were within 0.38 eV, but 19 missed by over 1 eV, and the worst by 3.9 eV. Sorted afterwards, those with a face that is said to be made neutral by a partly filled plane, or with a warning of a field, did no better than predicting no change, and those with a gap of over 6 eV were about 1.2 eV off. The work and the dipole are unchecked. About a fifth of the library was added after this comparison: most of its magnets, ordered alloys and semimetals, every crystal of over 24 atoms, and those with Pr, Nd or a noble gas.", "properties": {"valence offset": {"bar": "missed, with a mean error in a change of 0.92 eV, against a bar of 0.35 and 1.76 for predicting no change", "least_change_taken_as_resolved": "0.95 eV"}, "conduction offset": {"bar": "missed, with a mean error in a change of 0.70 eV, against a bar of 0.35 and 1.42 for predicting no change", "least_change_taken_as_resolved": "0.95 eV"}}}, "known_limit": "Our DFT code often warns that a k-mesh, which is shifted off Γ, lacks the crystal's symmetry. For 107 bulk crystals with that warning, the HSE06 gaps were within 0.1 eV of VASP's. Its effect on the slabs is untested.", "warnings": ["Nothing tests how far the two crystals would react in time, or whether this interface could be grown. Other faces, endings or oxygen contents can give very different values."], "caution": "Some of these results are doubtful; see the notes after them.", "substrate": {"formula": "TiPtSn", "space_group": "F-43m", "lattice_lengths_A": [6.178, 6.178, 6.178], "face": "(100)", "cells_in_the_ending": 2, "outer_planes_before_relaxing": "Pt, Ti₂Sn₂ at 1.5 Å", "on_the_relaxed_bare_face": "each element's outermost atom lies at a depth of 0.0 Å for Pt, 1.0 Å for Sn and 1.3 Å for Ti", "hse06_gap_eV": 1.21, "r2scan_rvv10_gap_without_spin_orbit_coupling_eV": 0.99, "spin_orbit_coupling_included": true, "bare_ionisation_energy_eV": 4.84, "bare_electron_affinity_eV": 3.64}, "film": {"formula": "ZnIn2Te4", "space_group": "I-4", "lattice_lengths_A": [6.153, 6.153, 12.383], "face": "(100)", "cells_in_the_ending": 1, "outer_planes_before_relaxing": "Te₂, ZnIn₂ at 1.8 Å (the cut goes through a plane of Te₃, and leaves it partly filled, with Te₂)", "on_the_relaxed_bare_face": "each element's outermost atom lies at a depth of 0.0 Å for Te, 1.5 Å for In and 2.1 Å for Zn", "note": "The lattice lengths are the unstrained crystal's, and the bare levels the strained film's.", "hse06_gap_eV": 1.45, "r2scan_rvv10_gap_without_spin_orbit_coupling_eV": 1.36, "spin_orbit_coupling_included": true, "bare_ionisation_energy_eV": 5.76, "bare_electron_affinity_eV": 4.32}, "fit": "1 cell of ZnIn₂Te₄(100) on 4 of TiPtSn(100), with [010] along [001], in 76.3 Å² and 152 atoms; the film is strained by +0.4% and −0.2% in the plane and +0.0% along its normal", "values": {"valence_offset_eV": -0.25, "conduction_offset_eV": -0.01, "work_of_separation_J_per_m2": 1.18, "shortest_distance_across_A": 2.71, "interface_dipole_eV": 0.67, "alignment": "between types I and II, as the two conduction edges are nearly level"}, "standard_errors": {}, "definitions": {"valence_offset_eV": "The film's valence edge less the substrate's.", "conduction_offset_eV": "The film's conduction edge less the substrate's.", "work_of_separation_J_per_m2": "The energy to part the interface into two relaxed slabs, with the film still strained.", "shortest_distance_across_A": "The shortest distance between an atom of the substrate and one of the film.", "interface_dipole_eV": "How far joining raises the film's levels against the substrate's, from where a common vacuum level puts them."}, "search": ["the learned potential PET-MAD, with D3's dispersion, relaxed 32 placings, and has a work of separation of 1.16 J/m² for this one", "TiPtSn(100) is made neutral by a partly filled outer plane, and ends, before relaxing and in 2 cells of its face, in Pt, Ti₂Sn₂ at 1.5 Å", "ZnIn₂Te₄ ends, before relaxing and in one cell of its face, in Te₂, ZnIn₂ at 1.8 Å (the cut goes through a plane of Te₃, and leaves it partly filled, with Te₂)"], "other_endings": [], "bonding": "shortest distance across 2.71 Å (In–Pt, the film's atom first); contacts within 1.17 times their covalent radii and 0.7 Å of both atoms' shortest: In–Pt 1.3 per nm² at 2.71 Å, Te–Ti 2.6 per nm² at 2.72–2.78 Å, Te–Pt 2.6 per nm² at 2.81–2.82 Å", "structure": {"cell_A": [[4.369, 4.369, 0.0], [-8.738, 8.738, 0.0], [0.0, 0.0, 64.0]], "symbols": "Pt Ti Sn Ti Sn Pt Pt Ti Sn Ti Sn Pt Pt Ti Sn Ti Sn Pt Pt Ti Sn Ti Sn Pt Pt Ti Sn Ti Sn Pt Pt Ti Sn Ti Sn Pt Pt Ti Sn Ti Sn Pt Pt Ti Sn Ti Sn Pt Pt Ti Sn Ti Sn Pt Pt Ti Sn Ti Sn Pt Pt Ti Sn Ti Sn Pt Pt Ti Sn Ti Sn Pt Pt Ti Sn Ti Sn Pt Pt Ti Sn Ti Sn Pt Pt Ti Sn Ti Sn Pt Pt Ti Sn Ti Sn Pt Te Te Zn In In Te Te Te Te Zn In In Te Te Te Te Zn In In Te Te Te Te Zn In In Te Te Te Te Zn In In Te Te Te Te Zn In In Te Te Te Te Zn In In Te Te Te Te Zn In In Te Te", "substrate_atoms": 96, "positions_from_the_learned_potential_A": [[-0.01, 6.55, 7.0], [-6.46, 10.92, 8.3], [-0.01, 4.06, 7.97], [2.08, 6.55, 8.3], [-0.0, 0.3, 7.97], [-2.19, 4.37, 9.7], [2.18, 4.37, 9.69], [-4.37, 4.37, 11.2], [2.19, 6.55, 11.27], [-0.0, 4.37, 11.2], [-6.55, 10.92, 11.27], [0.0, 6.55, 12.78], [0.0, 2.18, 12.78], [2.18, 2.18, 14.32], [0.0, 4.37, 14.32], [2.18, 6.55, 14.32], [0.0, 0.0, 14.32], [-2.18, 4.37, 15.87], [2.18, 4.37, 15.87], [-4.37, 4.37, 17.41], [2.18, 6.55, 17.41], [0.0, 4.37, 17.41], [2.18, 2.18, 17.41], [0.0, 6.55, 18.96], [0.0, 2.18, 18.96], [-2.18, 6.55, 20.5], [0.0, 4.37, 20.5], [-2.18, 2.18, 20.5], [0.0, 0.0, 20.5], [-2.18, 4.37, 22.04], [2.18, 4.37, 22.04], [-4.37, 4.37, 23.59], [2.18, 6.55, 23.59], [0.0, 4.37, 23.59], [2.18, 2.18, 23.59], [0.0, 6.55, 25.13], [0.0, 2.18, 25.13], [-2.18, 6.54, 26.7], [0.0, 4.37, 26.65], [-2.19, 2.2, 26.7], [-8.73, 8.74, 26.65], [-2.18, 4.36, 28.22], [2.19, 4.4, 28.21], [0.03, 0.09, 29.66], [1.99, 6.57, 29.93], [0.01, 4.35, 29.66], [-6.27, 10.97, 29.85], [0.06, 2.2, 30.97], [-4.37, 10.92, 7.0], [-2.09, 6.55, 8.3], [-4.38, 8.43, 7.97], [-2.29, 10.92, 8.3], [-4.37, 4.67, 7.97], [-6.56, 8.74, 9.7], [-2.19, 8.73, 9.69], [-0.0, 0.0, 11.2], [-2.18, 10.92, 11.27], [-4.37, 8.74, 11.2], [-2.18, 6.55, 11.27], [-4.37, 10.92, 12.78], [-4.37, 6.55, 12.78], [-2.18, 6.55, 14.32], [-4.37, 8.74, 14.32], [-2.18, 10.92, 14.32], [-4.37, 4.37, 14.32], [-6.55, 8.74, 15.87], [-2.18, 8.74, 15.87], [-8.74, 8.74, 17.41], [-2.18, 10.92, 17.41], [-4.37, 8.74, 17.41], [-2.18, 6.55, 17.41], [-4.37, 10.92, 18.96], [-4.37, 6.55, 18.96], [2.18, 2.18, 20.5], [-4.37, 8.74, 20.5], [-6.55, 6.55, 20.5], [-4.37, 4.37, 20.5], [-6.55, 8.74, 22.04], [-2.18, 8.74, 22.04], [-8.74, 8.74, 23.59], [-2.18, 10.92, 23.59], [-4.37, 8.74, 23.59], [-2.18, 6.55, 23.59], [-4.37, 10.92, 25.13], [-4.37, 6.55, 25.13], [2.19, 2.2, 26.68], [-4.36, 8.74, 26.66], [-6.55, 6.55, 26.68], [0.0, 8.73, 26.68], [-6.54, 8.76, 28.21], [-2.19, 8.7, 28.22], [-0.01, 8.68, 29.76], [-2.34, 10.91, 29.79], [-4.36, 8.66, 29.7], [-2.03, 6.5, 29.92], [-4.42, 6.4, 31.1], [0.52, 4.77, 57.0], [-3.98, 4.95, 56.93], [-3.89, 6.34, 54.84], [0.36, 3.25, 54.79], [0.38, 7.06, 55.43], [-6.25, 6.95, 53.85], [-5.88, 11.4, 53.73], [-1.72, 6.74, 53.49], [-1.92, 2.68, 53.39], [2.63, 4.75, 52.07], [-1.77, 9.14, 52.06], [-6.13, 9.12, 52.07], [0.31, 4.76, 50.76], [-3.72, 4.87, 50.62], [-8.41, 8.93, 50.45], [-3.94, 9.26, 50.31], [-3.94, 6.95, 49.0], [0.43, 2.59, 48.98], [0.43, 6.95, 49.0], [-6.25, 6.94, 47.68], [-5.9, 11.42, 47.55], [-1.85, 6.75, 47.37], [-1.76, 2.7, 47.23], [2.61, 4.77, 45.92], [-1.76, 9.14, 45.91], [-6.12, 9.13, 45.92], [0.31, 4.76, 44.61], [-3.72, 4.87, 44.47], [-8.41, 8.93, 44.29], [-3.94, 9.26, 44.15], [-3.94, 6.95, 42.84], [0.43, 2.59, 42.83], [0.43, 6.95, 42.85], [-6.25, 6.94, 41.53], [-5.9, 11.42, 41.39], [-1.85, 6.75, 41.22], [-1.76, 2.7, 41.08], [2.61, 4.77, 39.76], [-1.76, 9.14, 39.75], [-6.12, 9.13, 39.77], [0.31, 4.76, 38.45], [-3.72, 4.87, 38.31], [-8.41, 8.93, 38.14], [-3.94, 9.26, 38.0], [-3.82, 6.97, 36.6], [0.22, 2.59, 36.75], [0.32, 6.98, 36.68], [-6.17, 6.64, 35.45], [-6.01, 11.23, 35.56], [-1.75, 6.85, 34.85], [-1.84, 2.75, 34.83], [2.81, 4.66, 34.23], [-1.05, 9.32, 33.16], [-6.26, 8.96, 33.94], [-4.2, 12.87, 32.39], [-3.98, 8.85, 32.36]], "relaxed_positions_A": [[-0.01, 6.55, 7.0], [-6.46, 10.92, 8.3], [-0.01, 4.06, 7.97], [2.08, 6.55, 8.3], [-0.0, 0.3, 7.97], [-2.19, 4.37, 9.7], [2.18, 4.37, 9.69], [-4.37, 4.37, 11.2], [2.19, 6.55, 11.27], [-0.0, 4.37, 11.2], [-6.55, 10.92, 11.27], [0.0, 6.55, 12.78], [0.0, 2.18, 12.78], [2.18, 2.18, 14.32], [0.0, 4.37, 14.32], [2.18, 6.55, 14.32], [0.0, 0.0, 14.32], [-2.18, 4.37, 15.87], [2.18, 4.37, 15.87], [-4.37, 4.37, 17.41], [2.18, 6.55, 17.41], [0.0, 4.37, 17.41], [2.18, 2.18, 17.41], [0.0, 6.55, 18.96], [0.0, 2.18, 18.96], [-2.18, 6.55, 20.5], [0.0, 4.37, 20.5], [-2.18, 2.18, 20.5], [0.0, 0.0, 20.5], [-2.18, 4.37, 22.04], [2.18, 4.37, 22.04], [-4.37, 4.37, 23.59], [2.18, 6.55, 23.59], [0.0, 4.37, 23.59], [2.18, 2.18, 23.59], [0.0, 6.55, 25.13], [0.0, 2.18, 25.13], [-2.18, 6.54, 26.7], [0.0, 4.37, 26.66], [-2.18, 2.19, 26.69], [-8.73, 8.74, 26.65], [-2.18, 4.35, 28.2], [2.2, 4.4, 28.19], [0.02, 0.15, 29.66], [2.03, 6.57, 29.92], [0.02, 4.38, 29.67], [-6.24, 10.97, 29.83], [0.1, 2.24, 31.01], [-4.37, 10.92, 7.0], [-2.09, 6.55, 8.3], [-4.38, 8.43, 7.97], [-2.29, 10.92, 8.3], [-4.37, 4.67, 7.97], [-6.56, 8.74, 9.7], [-2.19, 8.73, 9.69], [0.0, 0.0, 11.2], [-2.18, 10.92, 11.27], [-4.37, 8.74, 11.2], [-2.18, 6.55, 11.27], [-4.37, 10.92, 12.78], [-4.37, 6.55, 12.78], [-2.18, 6.55, 14.32], [-4.37, 8.74, 14.32], [-2.18, 10.92, 14.32], [-4.37, 4.37, 14.32], [-6.55, 8.74, 15.87], [-2.18, 8.74, 15.87], [-8.74, 8.74, 17.41], [-2.18, 10.92, 17.41], [-4.37, 8.74, 17.41], [-2.18, 6.55, 17.41], [-4.37, 10.92, 18.96], [-4.37, 6.55, 18.96], [2.18, 2.18, 20.5], [-4.37, 8.74, 20.5], [-6.55, 6.55, 20.5], [-4.37, 4.37, 20.5], [-6.55, 8.74, 22.04], [-2.18, 8.74, 22.04], [-8.74, 8.74, 23.59], [-2.18, 10.92, 23.59], [-4.37, 8.74, 23.59], [-2.18, 6.55, 23.59], [-4.37, 10.92, 25.13], [-4.37, 6.55, 25.13], [2.19, 2.2, 26.68], [-4.36, 8.74, 26.65], [-6.55, 6.54, 26.68], [-0.01, 8.73, 26.68], [-6.54, 8.75, 28.19], [-2.19, 8.69, 28.21], [-0.02, 8.67, 29.74], [-2.4, 10.9, 29.79], [-4.38, 8.57, 29.68], [-2.04, 6.49, 29.9], [-4.44, 6.38, 31.08], [0.48, 4.75, 57.03], [-4.02, 4.94, 56.96], [-3.93, 6.33, 54.87], [0.32, 3.23, 54.82], [0.33, 7.04, 55.46], [-6.29, 6.93, 53.88], [-5.92, 11.38, 53.76], [-1.76, 6.73, 53.52], [-1.96, 2.66, 53.42], [2.59, 4.74, 52.1], [-1.81, 9.12, 52.09], [-6.17, 9.1, 52.1], [0.26, 4.74, 50.79], [-3.76, 4.85, 50.65], [-8.45, 8.92, 50.48], [-3.99, 9.24, 50.34], [-3.98, 6.93, 49.03], [0.39, 2.57, 49.02], [0.39, 6.93, 49.03], [-6.29, 6.93, 47.71], [-5.94, 11.41, 47.58], [-1.9, 6.73, 47.4], [-1.8, 2.69, 47.26], [2.57, 4.75, 45.95], [-1.8, 9.12, 45.94], [-6.17, 9.12, 45.95], [0.26, 4.74, 44.64], [-3.76, 4.85, 44.5], [-8.45, 8.92, 44.32], [-3.99, 9.24, 44.18], [-3.98, 6.93, 42.87], [0.39, 2.57, 42.86], [0.39, 6.93, 42.88], [-6.29, 6.93, 41.56], [-5.94, 11.41, 41.42], [-1.9, 6.73, 41.25], [-1.8, 2.69, 41.11], [2.57, 4.75, 39.79], [-1.8, 9.12, 39.78], [-6.17, 9.12, 39.8], [0.26, 4.74, 38.48], [-3.76, 4.85, 38.34], [-8.45, 8.92, 38.17], [-3.99, 9.24, 38.03], [-3.87, 6.95, 36.62], [0.19, 2.58, 36.77], [0.27, 6.96, 36.71], [-6.21, 6.62, 35.44], [-6.06, 11.24, 35.55], [-1.81, 6.84, 34.9], [-1.89, 2.76, 34.87], [2.79, 4.68, 34.24], [-1.04, 9.31, 33.16], [-6.26, 8.94, 33.94], [-4.21, 12.89, 32.41], [-4.0, 8.84, 32.36]], "largest_force_eV_per_A": 0.037}, "notes_on_the_results": {"warnings": ["The slab of TiPtSn carries a field, by which its levels are put 0.20 eV higher at the interface than in its middle. The values are less sure for that.", "Alone, the slab of TiPtSn has states deep in its gap, as a face that isn't fully reconstructed does. Its bare levels, the dipole and the work may therefore be far from a real surface's, and so may the line-up where the crystals hardly bond.", "ZnIn₂Te₄'s bare levels, and so the dipole, are those of its partly filled plane, and may be far from a real surface's. So may the line-up, where the crystals hardly bond.", "The joined cell has next to no gap in r²SCAN, so the offsets depend on how the states there are filled."]}, "run_times": ["structure search with the learned potential PET-MAD and D3 (152 atoms): 312 s on 16 vCPUs (AMD EPYC).", "r²SCAN+rVV10 potentials and edges of a bulk crystal in our DFT code, 2 runs (3 to 7 atoms): 5 to 10 s each on 16 vCPUs (AMD EPYC).", "HSE06 band edges of a bulk crystal in our DFT code, 2 runs (3 to 7 atoms): 8 to 14 s each on 16 vCPUs (AMD EPYC).", "r²SCAN+rVV10 relaxation of a slab in our DFT code, 3 runs (56 to 152 atoms): 133 to 2,090 s each on 16 vCPUs (Intel Xeon).", "r²SCAN+rVV10 single point of a slab in our DFT code, 3 runs (56 to 152 atoms): 62 to 891 s each on 16 vCPUs (Intel Xeon)."]}